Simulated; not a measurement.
{"series": "Selective deposition: CoCp₂ [bis(cyclopentadienyl)cobalt] on a layer of each inhibitor on amorphous SiO₂ with 4.1 OH per nm²", "what_changes": "the inhibitor", "about": "These values are gathered from the members' own records, and the series may have further members that aren't given here. A pair of members is compared in the methods that have both. The methods disagree on it if two put it in opposite orders, each by more than any stated margin, and it's otherwise too close to tell if one is within that margin. Signs are counted likewise. A percentage is null where the mean size is within the margin. Agreement between methods doesn't show that they're right.", "quantities": [{"quantity": "the whole precursor's adsorption energy on the full layer, in eV", "methods_and_checks": ["Plane-wave PAW DFT on slabs in the DFT code. Learned potentials proposed the structures, r²SCAN+rVV10 converged them, and any other method is a single point on those. Energies have no zero-point terms. Each member has the fastest of its searched reactions, by transition-state theory at 250 °C and 10 Pa, so the sort can change along the series. A product can fall back until its by-product leaves, or until a further step uses it up, which is assumed to take a second. An H atom that splits off an arriving molecule on a metal is assumed not to return. The layer is one packing in a small periodic cell, on an ideal slab, and a missing molecule repeats in every cell. A real layer has a range of gaps, and boundaries and dirt, and can spread aside to make room. A co-reactant can also change it, as by hydrolysing a silane's remaining ligands. So these numbers don't say whether a real film grows. No barrier in a layer has been checked against a measurement. Forty cases on layers were searched again, from another seed and with twice the effort. In r²SCAN+rVV10, 76 bound states moved by 0.06 eV on average (5% of the binding), and three were lower by 0.2 to 0.9 eV. 126 reactions' tops moved by 0.15 eV (13% of their mean distance from the gas's level): 12 were lower by 0.2 to 1.3 eV, and 14 higher by 0.2 to 1.0. So the fastest rate at 250 °C moved over a hundredfold on 17 of 75 faces. Both searches share their potentials and their rules for sites, and can miss the same path. These are calculated steps on ideal slabs, and no forecast of whether or where a film grows, even where the methods agree. A rule that we built on such steps called 22 of 50 published cases of selective deposition rightly (44%), where always saying “no selectivity” gets 25."], "members": [{"member": "SiMe₂(NMe₂)₂ [bis(dimethylamino)dimethylsilane]", "r²SCAN+rVV10": -0.72, "rev-vdW-DF2": -0.69, "optB88-vdW": -0.97, "HSE06-D3(BJ)": -0.76}, {"member": "SiMe₃(NMe₂) [(dimethylamino)trimethylsilane]", "r²SCAN+rVV10": -0.52, "rev-vdW-DF2": -0.45, "optB88-vdW": -0.71, "HSE06-D3(BJ)": -0.53}]}, {"quantity": "the energy of the fastest reaction's top on the full layer, from the reactants, in eV", "methods_and_checks": ["Plane-wave PAW DFT on slabs in the DFT code. Learned potentials proposed the structures, r²SCAN+rVV10 converged them, and any other method is a single point on those. Energies have no zero-point terms. Each member has the fastest of its searched reactions, by transition-state theory at 250 °C and 10 Pa, so the sort can change along the series. A product can fall back until its by-product leaves, or until a further step uses it up, which is assumed to take a second. An H atom that splits off an arriving molecule on a metal is assumed not to return. The layer is one packing in a small periodic cell, on an ideal slab, and a missing molecule repeats in every cell. A real layer has a range of gaps, and boundaries and dirt, and can spread aside to make room. A co-reactant can also change it, as by hydrolysing a silane's remaining ligands. So these numbers don't say whether a real film grows. No barrier in a layer has been checked against a measurement. Forty cases on layers were searched again, from another seed and with twice the effort. In r²SCAN+rVV10, 76 bound states moved by 0.06 eV on average (5% of the binding), and three were lower by 0.2 to 0.9 eV. 126 reactions' tops moved by 0.15 eV (13% of their mean distance from the gas's level): 12 were lower by 0.2 to 1.3 eV, and 14 higher by 0.2 to 1.0. So the fastest rate at 250 °C moved over a hundredfold on 17 of 75 faces. Both searches share their potentials and their rules for sites, and can miss the same path. These are calculated steps on ideal slabs, and no forecast of whether or where a film grows, even where the methods agree. A rule that we built on such steps called 22 of 50 published cases of selective deposition rightly (44%), where always saying “no selectivity” gets 25."], "members": [{"member": "SiMe₂(NMe₂)₂ [bis(dimethylamino)dimethylsilane]", "note": "O–H* + CoCp₂ → O–Co(C₅H₅)* + CpH.", "r²SCAN+rVV10": 1.86, "rev-vdW-DF2": 2.04, "optB88-vdW": 1.62, "HSE06-D3(BJ)": 1.97}, {"member": "SiMe₃(NMe₂) [(dimethylamino)trimethylsilane]", "note": "O–H* + CoCp₂ → O–Co(C₅H₅)* + CpH. Its top is a constrained structure, and no saddle.", "r²SCAN+rVV10": 2.42, "rev-vdW-DF2": 2.55, "optB88-vdW": 2.16, "HSE06-D3(BJ)": 2.84}]}, {"quantity": "the whole precursor's adsorption energy on the layer with one molecule missing, in eV", "methods_and_checks": ["Plane-wave PAW DFT on slabs in the DFT code. Learned potentials proposed the structures, r²SCAN+rVV10 converged them, and any other method is a single point on those. Energies have no zero-point terms. Each member has the fastest of its searched reactions, by transition-state theory at 250 °C and 10 Pa, so the sort can change along the series. A product can fall back until its by-product leaves, or until a further step uses it up, which is assumed to take a second. An H atom that splits off an arriving molecule on a metal is assumed not to return. The layer is one packing in a small periodic cell, on an ideal slab, and a missing molecule repeats in every cell. A real layer has a range of gaps, and boundaries and dirt, and can spread aside to make room. A co-reactant can also change it, as by hydrolysing a silane's remaining ligands. So these numbers don't say whether a real film grows. No barrier in a layer has been checked against a measurement. Forty cases on layers were searched again, from another seed and with twice the effort. In r²SCAN+rVV10, 76 bound states moved by 0.06 eV on average (5% of the binding), and three were lower by 0.2 to 0.9 eV. 126 reactions' tops moved by 0.15 eV (13% of their mean distance from the gas's level): 12 were lower by 0.2 to 1.3 eV, and 14 higher by 0.2 to 1.0. So the fastest rate at 250 °C moved over a hundredfold on 17 of 75 faces. Both searches share their potentials and their rules for sites, and can miss the same path. These are calculated steps on ideal slabs, and no forecast of whether or where a film grows, even where the methods agree. A rule that we built on such steps called 22 of 50 published cases of selective deposition rightly (44%), where always saying “no selectivity” gets 25."], "members": [{"member": "SiMe₂(NMe₂)₂ [bis(dimethylamino)dimethylsilane]", "r²SCAN+rVV10": -0.67, "rev-vdW-DF2": -0.61, "optB88-vdW": -0.94, "HSE06-D3(BJ)": -0.75}, {"member": "SiMe₃(NMe₂) [(dimethylamino)trimethylsilane]", "r²SCAN+rVV10": -0.72, "rev-vdW-DF2": -0.68, "optB88-vdW": -0.94, "HSE06-D3(BJ)": -0.77}]}, {"quantity": "the energy of the fastest reaction's top on the layer with one molecule missing, from the reactants, in eV", "methods_and_checks": ["Plane-wave PAW DFT on slabs in the DFT code. Learned potentials proposed the structures, r²SCAN+rVV10 converged them, and any other method is a single point on those. Energies have no zero-point terms. Each member has the fastest of its searched reactions, by transition-state theory at 250 °C and 10 Pa, so the sort can change along the series. A product can fall back until its by-product leaves, or until a further step uses it up, which is assumed to take a second. An H atom that splits off an arriving molecule on a metal is assumed not to return. The layer is one packing in a small periodic cell, on an ideal slab, and a missing molecule repeats in every cell. A real layer has a range of gaps, and boundaries and dirt, and can spread aside to make room. A co-reactant can also change it, as by hydrolysing a silane's remaining ligands. So these numbers don't say whether a real film grows. No barrier in a layer has been checked against a measurement. Forty cases on layers were searched again, from another seed and with twice the effort. In r²SCAN+rVV10, 76 bound states moved by 0.06 eV on average (5% of the binding), and three were lower by 0.2 to 0.9 eV. 126 reactions' tops moved by 0.15 eV (13% of their mean distance from the gas's level): 12 were lower by 0.2 to 1.3 eV, and 14 higher by 0.2 to 1.0. So the fastest rate at 250 °C moved over a hundredfold on 17 of 75 faces. Both searches share their potentials and their rules for sites, and can miss the same path. These are calculated steps on ideal slabs, and no forecast of whether or where a film grows, even where the methods agree. A rule that we built on such steps called 22 of 50 published cases of selective deposition rightly (44%), where always saying “no selectivity” gets 25."], "members": [{"member": "SiMe₂(NMe₂)₂ [bis(dimethylamino)dimethylsilane]", "note": "O–H* + CoCp₂ → O–Co(C₅H₅)* + CpH. Its top is a constrained structure, and no saddle.", "r²SCAN+rVV10": 0.78, "rev-vdW-DF2": 0.75, "optB88-vdW": 0.34, "HSE06-D3(BJ)": 0.95}, {"member": "SiMe₃(NMe₂) [(dimethylamino)trimethylsilane]", "note": "O–H* + CoCp₂ → O–Co(C₅H₅)* + CpH.", "r²SCAN+rVV10": 0.81, "rev-vdW-DF2": 0.97, "optB88-vdW": 0.62, "HSE06-D3(BJ)": 0.86}]}]}